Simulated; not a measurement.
{"material": "Fm-3m CaTe(100) on P-4m2 HgCdTe₂(001) [zincblende (100)]", "family": "junctions of semiconductors and insulators", "design": {"substrate": "HgCdTe2", "film": "CaTe", "fit": 1}, "method": "One abrupt interface between two stoichiometric slabs in vacuum, at 0 K, with the film strained to the substrate. Indices are on the axes of each space group's standard setting. Each crystal was relaxed beforehand in r²SCAN+rVV10 in VASP. The learned potential PET-MAD ranked its faces and endings, and with D3 chose the arrangement, and but for magnetic metals and some other magnets set the film's thinning and inner displacements and each slab's far face, which DFT holds as they are. r²SCAN+rVV10 in our DFT code (PAW, 480 eV, dipole correction) relaxed up to 6 Å on each side of the interface, and the same atoms of each slab alone, for up to three pairs of endings. The values are those of the pair with the highest work of separation less the cost of its two cuts, which is the potential's less what the bare slabs gain in DFT. Band edges are those of the unstrained bulk crystals in HSE06, plus any spin–orbit shift from r²SCAN in VASP, lined up by the atoms' potentials in each slab's middle, and followed to the interface along any field there.", "check_against_measurements": {"summary": "The valence offsets were compared with published measurements on 103 pairs, whatever face was measured, and the conduction offsets on 40, many of them derived from measured gaps. They were 0.91 and 0.93 eV off (root mean square). Half of the valence offsets were within 0.38 eV, but 19 missed by over 1 eV, and the worst by 3.9 eV. Sorted afterwards, those with a face that is said to be made neutral by a partly filled plane, or with a warning of a field, did no better than predicting no change, and those with a gap of over 6 eV were about 1.2 eV off. The work and the dipole are unchecked. About a fifth of the library was added after this comparison: most of its magnets, ordered alloys and semimetals, every crystal of over 24 atoms, and those with Pr, Nd or a noble gas.", "properties": {"valence offset": {"bar": "missed, with a mean error in a change of 0.92 eV, against a bar of 0.35 and 1.76 for predicting no change", "least_change_taken_as_resolved": "0.95 eV"}, "conduction offset": {"bar": "missed, with a mean error in a change of 0.70 eV, against a bar of 0.35 and 1.42 for predicting no change", "least_change_taken_as_resolved": "0.95 eV"}}}, "warnings": ["Spin–orbit coupling may close or invert HgCdTe₂'s gap, which these edges don't allow for, so they may be out by a few tenths of an eV.", "Under this face, HgCdTe₂'s ordered cell has planes with unlike shares of Hg and Cd, where a random alloy's are alike. So its bare levels and the values belong to this ordering and ending, and needn't be the alloy's.", "HgCdTe₂ is a small ordered cell, which stands for a crystal whose mixed atoms are usually disordered. Its gap and band edges may differ from a random one's by a few tenths of an eV.", "Nothing tests how far the two crystals would react in time, or whether this interface could be grown. Other faces, endings or oxygen contents can give very different values."], "caution": "Some of these results are doubtful; see the notes after them.", "substrate": {"formula": "HgCdTe2", "space_group": "P-4m2", "lattice_lengths_A": [4.609, 4.609, 6.555], "face": "(001)", "cells_in_the_ending": 2, "outer_planes_before_relaxing": "Hg, Te₂ at 1.6 Å", "on_the_relaxed_bare_face": "each element's outermost atom lies at a depth of 0.0 Å for Hg, 0.1 Å for Te and 1.8 Å for Cd", "hse06_gap_eV": 0.43, "r2scan_rvv10_gap_without_spin_orbit_coupling_eV": 0.29, "spin_orbit_coupling_included": true, "bare_ionisation_energy_eV": 5.07, "bare_electron_affinity_eV": 4.64}, "film": {"formula": "CaTe", "space_group": "Fm-3m", "lattice_lengths_A": [6.36, 6.36, 6.36], "face": "(100)", "cells_in_the_ending": 1, "outer_planes_before_relaxing": "CaTe, CaTe at 3.2 Å", "on_the_relaxed_bare_face": "each element's outermost atom lies at a depth of 0.0 Å for Te and 0.2 Å for Ca", "note": "The lattice lengths are the unstrained crystal's, and the bare levels the strained film's.", "hse06_gap_eV": 2.02, "r2scan_rvv10_gap_without_spin_orbit_coupling_eV": 1.9, "spin_orbit_coupling_included": true, "bare_ionisation_energy_eV": 4.71, "bare_electron_affinity_eV": 2.68}, "fit": "2 cells of CaTe(100) on 2 of HgCdTe₂(001), with [010] along [110], in 42.5 Å² and 56 atoms; the film is strained by +2.5% and +2.5% in the plane and −0.7% along its normal", "values": {"valence_offset_eV": -0.22, "conduction_offset_eV": 1.37, "work_of_separation_J_per_m2": 0.55, "shortest_distance_across_A": 3.23, "interface_dipole_eV": -0.58, "alignment": "straddling (type I), with the lower conduction edge in HgCdTe₂ and the higher valence edge in HgCdTe₂"}, "standard_errors": {}, "definitions": {"valence_offset_eV": "The film's valence edge less the substrate's.", "conduction_offset_eV": "The film's conduction edge less the substrate's.", "work_of_separation_J_per_m2": "The energy to part the interface into two relaxed slabs, with the film still strained.", "shortest_distance_across_A": "The shortest distance between an atom of the substrate and one of the film.", "interface_dipole_eV": "How far joining raises the film's levels against the substrate's, from where a common vacuum level puts them."}, "search": ["the learned potential PET-MAD, with D3's dispersion, relaxed 32 placings, and has a work of separation of 0.54 J/m² for this one", "HgCdTe₂(001) is made neutral by a partly filled outer plane, and ends, before relaxing and in 2 cells of its face, in Hg, Te₂ at 1.6 Å", "CaTe ends, before relaxing and in one cell of its face, in CaTe, CaTe at 3.2 Å", "HgCdTe₂'s indices are on its ordered cell's axes, and its (001) is the (100) face of its parent zincblende"], "other_endings": [], "bonding": "shortest distance across 3.23 Å (Ca–Te, the film's atom first); contacts within 1.17 times their covalent radii and 0.7 Å of both atoms' shortest: Ca–Te 4.7 per nm² at 3.23 Å, Ca–Hg 4.7 per nm² at 3.48 Å", "structure": {"cell_A": [[4.609, 4.609, 0.0], [-4.609, 4.609, 0.0], [0.0, 0.0, 56.0]], "symbols": "Hg Te Te Cd Cd Te Te Hg Hg Te Te Cd Cd Te Te Hg Hg Te Te Cd Cd Te Te Hg Hg Te Te Cd Cd Te Te Hg Ca Te Ca Te Ca Te Ca Te Ca Te Ca Te Ca Te Ca Te Ca Te Ca Te Ca Te Ca Te", "substrate_atoms": 32, "positions_from_the_learned_potential_A": [[0.0, 0.0, 6.96], [0.0, 6.58, 7.06], [-0.0, 2.63, 7.07], [-2.3, 6.91, 8.76], [2.3, 6.9, 8.77], [2.32, 4.6, 10.4], [-2.32, 4.6, 10.4], [0.0, 0.0, 12.05], [0.0, 4.61, 12.05], [-0.0, 6.91, 13.69], [0.0, 2.3, 13.69], [-2.3, 6.91, 15.32], [2.3, 6.91, 15.32], [2.3, 4.61, 16.95], [-2.3, 4.61, 16.95], [0.0, 0.0, 18.6], [0.0, 4.61, 18.6], [-0.0, 6.91, 20.25], [0.0, 2.3, 20.25], [-2.3, 6.91, 21.88], [2.3, 6.91, 21.88], [2.3, 4.61, 23.51], [-2.3, 4.61, 23.51], [0.0, 0.0, 25.16], [0.0, 4.61, 25.16], [0.0, 6.9, 26.81], [0.0, 2.32, 26.81], [-2.3, 6.9, 28.42], [2.31, 6.9, 28.42], [2.63, 4.6, 30.08], [-2.62, 4.6, 30.08], [0.0, 4.58, 30.66], [0.01, 6.88, 48.89], [2.31, 4.58, 49.04], [2.32, 4.59, 45.87], [0.01, 6.89, 45.82], [0.0, 6.89, 42.69], [2.31, 4.59, 42.69], [2.31, 4.59, 39.53], [0.0, 6.89, 39.53], [0.01, 6.86, 36.35], [2.34, 4.59, 36.4], [2.4, 4.59, 33.28], [0.0, 6.83, 33.2], [0.01, 2.28, 48.89], [-2.3, 4.58, 49.04], [-2.29, 4.59, 45.87], [0.01, 2.28, 45.82], [0.0, 2.28, 42.69], [-2.3, 4.59, 42.69], [-2.3, 4.59, 39.53], [0.0, 2.28, 39.53], [0.01, 2.32, 36.35], [-2.33, 4.59, 36.4], [-2.38, 4.59, 33.28], [0.0, 2.35, 33.2]], "relaxed_positions_A": [[0.0, 0.0, 6.96], [0.0, 6.58, 7.06], [-0.0, 2.63, 7.07], [-2.3, 6.91, 8.76], [2.3, 6.9, 8.77], [2.32, 4.6, 10.4], [-2.32, 4.6, 10.4], [0.0, 0.0, 12.05], [0.0, 4.61, 12.05], [0.0, 6.91, 13.69], [0.0, 2.3, 13.69], [-2.3, 6.91, 15.32], [2.3, 6.91, 15.32], [2.3, 4.61, 16.95], [-2.3, 4.61, 16.95], [0.0, 0.0, 18.6], [0.0, 4.61, 18.6], [0.0, 6.91, 20.25], [0.0, 2.3, 20.25], [-2.3, 6.91, 21.88], [2.3, 6.91, 21.88], [2.3, 4.61, 23.51], [-2.3, 4.61, 23.51], [0.0, 0.0, 25.16], [0.0, 4.61, 25.16], [0.0, 6.9, 26.79], [0.0, 2.31, 26.79], [-2.3, 6.9, 28.44], [2.31, 6.9, 28.44], [2.62, 4.6, 30.06], [-2.62, 4.6, 30.06], [0.0, 4.59, 30.76], [0.01, 6.89, 48.88], [2.31, 4.58, 49.03], [2.32, 4.6, 45.86], [0.01, 6.9, 45.81], [0.0, 6.9, 42.68], [2.31, 4.59, 42.68], [2.31, 4.59, 39.52], [0.0, 6.9, 39.52], [0.0, 6.86, 36.36], [2.34, 4.59, 36.38], [2.4, 4.59, 33.28], [0.0, 6.82, 33.17], [0.01, 2.28, 48.88], [-2.3, 4.58, 49.03], [-2.29, 4.6, 45.86], [0.01, 2.29, 45.81], [0.0, 2.29, 42.68], [-2.3, 4.59, 42.68], [-2.3, 4.59, 39.52], [0.0, 2.29, 39.52], [0.0, 2.33, 36.36], [-2.34, 4.59, 36.38], [-2.39, 4.59, 33.28], [0.0, 2.37, 33.16]], "largest_force_eV_per_A": 0.062}, "notes_on_the_results": {"known_limit": "Our DFT code often warns that a k-mesh, which is shifted off Γ, lacks the crystal's symmetry. For 107 bulk crystals with that warning, the HSE06 gaps were within 0.1 eV of VASP's. Its effect on the slabs is untested. ", "warnings": ["HgCdTe₂'s bare levels, and so the dipole, are those of its partly filled plane, and may be far from a real surface's. So may the line-up, where the crystals hardly bond.", "Alone, the slab of HgCdTe₂ has rearranged, moving an atom of Hg by 1.5 Å, much as in the joined cell. Its bare levels are that slab's, and the work is measured against it."]}, "run_times": ["structure search with the learned potential PET-MAD and D3 (56 atoms): 85 s on 16 vCPUs (Intel Xeon).", "r²SCAN+rVV10 potentials and edges of a bulk crystal in our DFT code, 2 runs (2 to 4 atoms): 4 s each on 16 vCPUs (AMD EPYC).", "HSE06 band edges of a bulk crystal in our DFT code, 2 runs (2 to 4 atoms): 4 to 8 s each on 16 vCPUs (AMD EPYC).", "r²SCAN+rVV10 relaxation of a slab in our DFT code, 3 runs (24 to 56 atoms): 37 to 180 s each on 16 vCPUs (AMD EPYC).", "r²SCAN+rVV10 single point of a slab in our DFT code, 3 runs (24 to 56 atoms): 24 to 76 s each on 16 vCPUs (AMD EPYC, Intel Xeon)."]}